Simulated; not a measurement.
{"series": "Thermal ALD on Mo(110) from MoI4", "what_changes": "the co-reactant", "about": "These values are gathered from the members' own records, and the series may have further members that aren't given here. A pair of members is compared in the methods that have both. The methods disagree on it if two put it in opposite orders, each by more than any stated margin, and it's otherwise too close to tell if one is within that margin. Signs are counted likewise. A percentage is null where the mean size is within the margin. Agreement between methods doesn't show that they're right.", "quantities": [{"quantity": "the lowest temperature at which the film grows, limited or not, in K", "methods_and_checks": ["Our own mean-field simulations of thermal ALD on one face of the film, every 25 °C from 50 to 650 °C, with rate constants from plane-wave DFT: rev-vdW-DF2's structures and vibrations, and each functional's single points. The model has only the film's own surface and buries free carbon only where a quantity says so, so it can miss the decomposition that ends a real window. It assumes that by-products never return, so that an uphill cycle can run, that a dose of Si or B limits itself, and that just one layer of a compound film can react in a cycle, and mixes freely. It also assumes that H and a co-reactant's own species don't crowd the precursor's, though in DFT's layers they do. Many windows rest on that, so a note gives rev-vdW-DF2's value with shared crowding where it differs. Each cycle has its own list of steps, whose choice can change a carbon-bearing precursor's growth hundreds of times, and decide whether there is any. A full layer can jam, since a step's products need their whole size in it, which can give a false lack of growth. Growth can be very sensitive to those sizes: making one residue 7% smaller cut one cycle's a hundredfold, and giving fragments that differ only in H their own sizes, in place of one, moved some onsets by over 200 K, in several functionals alike. Growth counts as the film's where it's near its composition, the precursor doesn't go on depositing with its residues, and no one foreign solid stays favoured, with over one atom a nm² of its foreign elements on the face, through all the doses (in unlimited growth, the precursor's) of the last cycle, or of most of the last ones where they swing. One usually is after some dose, so a real film may be impure. Growth doesn't count as self-limited where a longer dose of the precursor, or of a co-reactant with Al or Zn, was found to raise the deposit steeply, to several layers. All four functionals put every checked deposition from a halide, a carbonyl or RuO4 too far uphill, by about half of its enthalpy's mean size, so a lack of growth, or etching, may be false even where they agree. This model missed our pass mark against published processes (70% of each outcome right, and temperatures within 50 K, better than guessing their median and 75% in order). So did an earlier version, whose cases guided its changes. It ran at its own doses, on flat faces, and is fitted to no case, but wasn't built blind to any. Growth counted, self-limited or not, at any temperature that the paper tried, unless one foreign solid stayed favoured. The figures are rev-vdW-DF2's. Its new cases are too few for a pass. Of 6 processes that grew the metal, it grew it in 3, but all of those are just old cases with one more dose. In 6 that grew an oxide or a nitride, it grew no metal, but nothing else either. For 7 precursors, its temperatures of decomposition were a mean 219 K from the published ones (42% of the absolute temperature; +162 K with its sign), or 120 K (23%; +40 K) if their carbon can become graphite, against 85 K for guessing their median. Many of the published ones are only upper bounds, and one is disputed. On the old cases, which are no test of the changes, it grew the metal in 19 of the 24 that did (RPBE in 4, and rev-vdW-DF2 in 2 if every adsorbate crowds every other), and wrongly in 3 of the 11 that didn't. It was off by 78 K (16%; +58 K) in 18 lowest reported temperatures of growth, against 47 K for guessing, and by 267 K (50%; +255 K) in 8 of decomposition, or 126 K (24%; +37 K) with graphite, against 86 K. Temperatures outside 50 to 650 °C count as those ends, and without graphite 9 of the 15 precursors didn't decompose below 650 °C. Most of the processes that grew the metal burn the ligands of Ru, Rh or Ir, and none confirms the model's growth from a chloride, or of a silicide or an aluminide. The model also missed our pass mark on published processes for Co, Cu, Ni, Pt, W and four nitrides, with no silicide or aluminide among them. They were listed beforehand, but the model was then changed after runs on closely related cycles, and a few weren't calculated. In rev-vdW-DF2 it grew the metal in 13 of 15 that did (7 if every adsorbate crowds every other, and 4 in RPBE), though two of those were only a Cu precursor's own decomposition. The count stayed at 13 until more of nitrogen's steps were added, which made it 14, but that came after these results had been seen, so the gain is no test. It grew the metal in just 2 of 12 more that had been set aside as poorer tests. It grew a conducting nitride in 2 of 10 that did, and only from 450 °C. Of 28 that gave an oxide, another nitride or nothing, it wrongly grew the conductor in 11 (4 with that crowding), and nothing in 14. With O₂ or O₃ as the only co-reactant, all 12 processes of Co, Cu, Ni and W really gave oxides, but it gave the metal in 7. It was off by a mean 122 K (23% of the absolute temperature; +89 K with its sign) in 11 lowest reported temperatures of growth, most of all on the nitrides, against 79 K for guessing their median. In 11 temperatures of decomposition, many only bounds and none on Cu or Ni, it was off by 264 K (51%; +264 K), or 135 K (26%; +84 K) with graphite, against 66 K. Those figures count as 650 °C the 2 that didn't grow below that, and the 7 that didn't decompose (1 with graphite)."], "members": [{"member": "(CH3)2NNH2", "note": "None up to 923 K in rev-vdW-DF2, r²SCAN+rVV10 and optB88-vdW. With shared crowding, 523 K. The cycles already deposit from 523 K in rev-vdW-DF2 (solid C), 648 K in r²SCAN+rVV10 (solid C) and 548 K in optB88-vdW (solid C), and only the favouring of that solid keeps this from counting. How much of it would form wasn't calculated. MoI3 leaves as fast as its vapour pressure in the model allows at 400 to 425 °C in rev-vdW-DF2; 425 to 525 °C in r²SCAN+rVV10; 425 to 450 °C in optB88-vdW. That rate is an upper bound, and the pressure can be several powers of ten off, so any etching, onset or end of growth there is unsure. In rev-vdW-DF2 MoI4's dose is over 10,000 times its vapour pressure at 50 to 75 °C, so it would probably just condense there. The model doesn't let it, so any growth there may be false.", "RPBE": 448.0}, {"member": "(CH3)3CNH2", "note": "MoI3 leaves as fast as its vapour pressure in the model allows at 400 to 425 °C in rev-vdW-DF2; 425 to 550 °C in r²SCAN+rVV10; 425 to 450 °C in optB88-vdW. That rate is an upper bound, and the pressure can be several powers of ten off, so any etching, onset or end of growth there is unsure. In rev-vdW-DF2 MoI4's dose is over 10,000 times its vapour pressure at 50 to 75 °C, so it would probably just condense there. The model doesn't let it, so any growth there may be false.", "rev-vdW-DF2": 523.0, "r²SCAN+rVV10": 623.0, "optB88-vdW": 548.0, "RPBE": 448.0}, {"member": "Al(CH3)3", "note": "None up to 923 K in rev-vdW-DF2, r²SCAN+rVV10, optB88-vdW and RPBE. With shared crowding, 523 K. MoI3 leaves as fast as its vapour pressure in the model allows at 400 to 425 °C in rev-vdW-DF2; 425 to 525 °C in r²SCAN+rVV10; 425 to 450 °C in optB88-vdW. That rate is an upper bound, and the pressure can be several powers of ten off, so any etching, onset or end of growth there is unsure. In rev-vdW-DF2 MoI4's dose is over 10,000 times its vapour pressure at 50 to 75 °C, so it would probably just condense there. The model doesn't let it, so any growth there may be false."}, {"member": "AlH3(N(CH3)3)", "note": "None up to 923 K in rev-vdW-DF2, r²SCAN+rVV10 and optB88-vdW. Perhaps lower in RPBE. With shared crowding, 498 K. The cycles already deposit from 323 K in rev-vdW-DF2 (solid AlN) and 348 K in r²SCAN+rVV10 (solid AlN), and only the favouring of that solid keeps this from counting. How much of it would form wasn't calculated. No calculated solid limits how fast AlHI2 can leave, so that volatility is assumed. That rate is an upper bound, and the pressure can be several powers of ten off, so any etching, onset or end of growth there is unsure. In rev-vdW-DF2 MoI4's dose is over 10,000 times its vapour pressure at 50 to 75 °C, so it would probably just condense there. The model doesn't let it, so any growth there may be false. At 75 °C in r²SCAN+rVV10 the cycles don't settle, but swing, and their mean is given. Such swings need the model's uniform layer, and may not be real.", "RPBE": 323.0}, {"member": "B2H6", "note": "None up to 923 K in rev-vdW-DF2, r²SCAN+rVV10, optB88-vdW and RPBE. The cycles already deposit from 523 K in rev-vdW-DF2 (solid MoB2), 548 K in r²SCAN+rVV10 (solid MoB2), 498 K in optB88-vdW (solid MoB2) and 448 K in RPBE (solid MoB2), and only the favouring of that solid keeps this from counting. How much of it would form wasn't calculated. MoI3 leaves as fast as its vapour pressure in the model allows at 400 to 425 °C in rev-vdW-DF2; 425 to 525 °C in r²SCAN+rVV10; 425 to 450 °C in optB88-vdW. That rate is an upper bound, and the pressure can be several powers of ten off, so any etching, onset or end of growth there is unsure. In rev-vdW-DF2 MoI4's dose is over 10,000 times its vapour pressure at 50 to 75 °C, so it would probably just condense there. The model doesn't let it, so any growth there may be false."}, {"member": "CH3CH(CH3)OH", "note": "MoI3 leaves as fast as its vapour pressure in the model allows at 400 to 425 °C in rev-vdW-DF2; 425 to 525 °C in r²SCAN+rVV10; 425 to 450 °C in optB88-vdW. That rate is an upper bound, and the pressure can be several powers of ten off, so any etching, onset or end of growth there is unsure. In rev-vdW-DF2 MoI4's dose is over 10,000 times its vapour pressure at 50 to 75 °C, so it would probably just condense there. The model doesn't let it, so any growth there may be false.", "rev-vdW-DF2": 523.0, "r²SCAN+rVV10": 623.0, "optB88-vdW": 548.0, "RPBE": 448.0}, {"member": "CH3CH2I and then H2", "note": "MoI3 leaves as fast as its vapour pressure in the model allows at 400 to 450 °C in rev-vdW-DF2; 425 to 525 °C in r²SCAN+rVV10; 425 to 475 °C in optB88-vdW. That rate is an upper bound, and the pressure can be several powers of ten off, so any etching, onset or end of growth there is unsure. In rev-vdW-DF2 MoI4's dose is over 10,000 times its vapour pressure at 50 to 75 °C, so it would probably just condense there. The model doesn't let it, so any growth there may be false.", "rev-vdW-DF2": 523.0, "r²SCAN+rVV10": 623.0, "optB88-vdW": 548.0, "RPBE": 448.0}, {"member": "CH3CH2OH", "note": "None up to 923 K in rev-vdW-DF2, r²SCAN+rVV10 and optB88-vdW. With shared crowding, 523 K. The cycles already deposit from 523 K in rev-vdW-DF2 (solid C), 648 K in r²SCAN+rVV10 (solid C) and 548 K in optB88-vdW (solid C), and only the favouring of that solid keeps this from counting. How much of it would form wasn't calculated. MoI3 leaves as fast as its vapour pressure in the model allows at 400 to 425 °C in rev-vdW-DF2; 425 to 525 °C in r²SCAN+rVV10; 425 to 450 °C in optB88-vdW. That rate is an upper bound, and the pressure can be several powers of ten off, so any etching, onset or end of growth there is unsure. In rev-vdW-DF2 MoI4's dose is over 10,000 times its vapour pressure at 50 to 75 °C, so it would probably just condense there. The model doesn't let it, so any growth there may be false. Whether the film grows up to 400 °C in rev-vdW-DF2 is reversed if a metal atom can join or leave the film with one halogen, as at a kink.", "RPBE": 448.0}, {"member": "CH3OH", "note": "MoI3 leaves as fast as its vapour pressure in the model allows at 400 to 425 °C in rev-vdW-DF2; 425 to 525 °C in r²SCAN+rVV10; 425 to 450 °C in optB88-vdW. That rate is an upper bound, and the pressure can be several powers of ten off, so any etching, onset or end of growth there is unsure. In rev-vdW-DF2 MoI4's dose is over 10,000 times its vapour pressure at 50 to 75 °C, so it would probably just condense there. The model doesn't let it, so any growth there may be false. ", "rev-vdW-DF2": 523.0, "r²SCAN+rVV10": 623.0, "optB88-vdW": 548.0, "RPBE": 448.0}, {"member": "H2", "note": "MoI3 leaves as fast as its vapour pressure in the model allows at 400 to 425 °C in rev-vdW-DF2; 425 to 525 °C in r²SCAN+rVV10; 425 to 450 °C in optB88-vdW. That rate is an upper bound, and the pressure can be several powers of ten off, so any etching, onset or end of growth there is unsure. In rev-vdW-DF2 MoI4's dose is over 10,000 times its vapour pressure at 50 to 75 °C, so it would probably just condense there. The model doesn't let it, so any growth there may be false.", "rev-vdW-DF2": 523.0, "r²SCAN+rVV10": 623.0, "optB88-vdW": 548.0, "RPBE": 448.0}, {"member": "H2O", "note": "None up to 923 K in rev-vdW-DF2, r²SCAN+rVV10 and optB88-vdW. With shared crowding, 523 K. MoI3 leaves as fast as its vapour pressure in the model allows at 400 to 425 °C in rev-vdW-DF2; 425 to 525 °C in r²SCAN+rVV10; 425 to 450 °C in optB88-vdW. That rate is an upper bound, and the pressure can be several powers of ten off, so any etching, onset or end of growth there is unsure. In rev-vdW-DF2 MoI4's dose is over 10,000 times its vapour pressure at 50 to 75 °C, so it would probably just condense there. The model doesn't let it, so any growth there may be false. Near or below the simulated amounts of O*, DFT's layers rebuild the face or react, so their saturation is unsure, and a real face may go on reacting.", "RPBE": 448.0}, {"member": "HCHO", "note": "None up to 923 K in r²SCAN+rVV10 and RPBE. With shared crowding, 673 K. The cycles already deposit from 623 K in rev-vdW-DF2 (solid C), 323 K in r²SCAN+rVV10 (solid C), 648 K in optB88-vdW (solid C) and 723 K in RPBE (solid C), and only the favouring of that solid keeps this from counting. How much of it would form wasn't calculated. MoI3 leaves as fast as its vapour pressure in the model allows at 400 to 425 °C in rev-vdW-DF2; 425 to 525 °C in r²SCAN+rVV10; 425 to 450 °C in optB88-vdW. That rate is an upper bound, and the pressure can be several powers of ten off, so any etching, onset or end of growth there is unsure. In rev-vdW-DF2 MoI4's dose is over 10,000 times its vapour pressure at 50 to 75 °C, so it would probably just condense there. The model doesn't let it, so any growth there may be false. Near or below the simulated amounts of O*, DFT's layers rebuild the face or react, so their saturation is unsure, and a real face may go on reacting.", "rev-vdW-DF2": 798.0, "optB88-vdW": 698.0}, {"member": "HCOOH", "note": "None up to 923 K in r²SCAN+rVV10 and optB88-vdW. With shared crowding, 748 K. MoI3 leaves as fast as its vapour pressure in the model allows at 400 to 425 °C in rev-vdW-DF2; 425 to 525 °C in r²SCAN+rVV10; 425 to 450 °C in optB88-vdW. That rate is an upper bound, and the pressure can be several powers of ten off, so any etching, onset or end of growth there is unsure. In rev-vdW-DF2 MoI4's dose is over 10,000 times its vapour pressure at 50 to 75 °C, so it would probably just condense there. The model doesn't let it, so any growth there may be false. Near or below the simulated amounts of O*, DFT's layers rebuild the face or react, so their saturation is unsure, and a real face may go on reacting.", "rev-vdW-DF2": 523.0, "RPBE": 448.0}, {"member": "HI and then H2", "note": "MoI3 leaves as fast as its vapour pressure in the model allows at 400 to 425 °C in rev-vdW-DF2; 425 to 525 °C in r²SCAN+rVV10; 425 to 450 °C in optB88-vdW. That rate is an upper bound, and the pressure can be several powers of ten off, so any etching, onset or end of growth there is unsure. In rev-vdW-DF2 MoI4's dose is over 10,000 times its vapour pressure at 50 to 75 °C, so it would probably just condense there. The model doesn't let it, so any growth there may be false.", "rev-vdW-DF2": 523.0, "r²SCAN+rVV10": 623.0, "optB88-vdW": 548.0, "RPBE": 448.0}, {"member": "N2H4", "note": "With shared crowding, 823 K. The cycles already deposit from 523 K in rev-vdW-DF2 (solid MoN), 623 K in r²SCAN+rVV10 (solid MoN), 548 K in optB88-vdW (solid MoN) and 448 K in RPBE (solid MoN), and only the favouring of that solid keeps this from counting. How much of it would form wasn't calculated. MoI3 leaves as fast as its vapour pressure in the model allows at 400 to 425 °C in rev-vdW-DF2; 425 to 525 °C in r²SCAN+rVV10; 425 to 450 °C in optB88-vdW. That rate is an upper bound, and the pressure can be several powers of ten off, so any etching, onset or end of growth there is unsure. In rev-vdW-DF2 MoI4's dose is over 10,000 times its vapour pressure at 50 to 75 °C, so it would probably just condense there. The model doesn't let it, so any growth there may be false. Near or below the simulated amounts of NH* and N*, DFT's layers rebuild the face or react, so their saturation is unsure, and a real face may go on reacting.", "rev-vdW-DF2": 748.0, "r²SCAN+rVV10": 773.0, "optB88-vdW": 748.0, "RPBE": 473.0}, {"member": "NH3", "note": "With shared crowding, 823 K. The cycles already deposit from 523 K in rev-vdW-DF2 (solid MoN), 623 K in r²SCAN+rVV10 (solid MoN) and 548 K in optB88-vdW (solid MoN), and only the favouring of that solid keeps this from counting. How much of it would form wasn't calculated. MoI3 leaves as fast as its vapour pressure in the model allows at 400 to 425 °C in rev-vdW-DF2; 425 to 525 °C in r²SCAN+rVV10; 425 to 450 °C in optB88-vdW. That rate is an upper bound, and the pressure can be several powers of ten off, so any etching, onset or end of growth there is unsure. In rev-vdW-DF2 MoI4's dose is over 10,000 times its vapour pressure at 50 to 75 °C, so it would probably just condense there. The model doesn't let it, so any growth there may be false.", "rev-vdW-DF2": 723.0, "r²SCAN+rVV10": 773.0, "optB88-vdW": 748.0, "RPBE": 448.0}, {"member": "NH3 and then H2", "note": "With shared crowding, 823 K. The cycles already deposit from 523 K in rev-vdW-DF2 (solid MoN), 623 K in r²SCAN+rVV10 (solid MoN) and 548 K in optB88-vdW (solid MoN), and only the favouring of that solid keeps this from counting. How much of it would form wasn't calculated. MoI3 leaves as fast as its vapour pressure in the model allows at 400 to 425 °C in rev-vdW-DF2; 425 to 525 °C in r²SCAN+rVV10; 425 to 450 °C in optB88-vdW. That rate is an upper bound, and the pressure can be several powers of ten off, so any etching, onset or end of growth there is unsure. In rev-vdW-DF2 MoI4's dose is over 10,000 times its vapour pressure at 50 to 75 °C, so it would probably just condense there. The model doesn't let it, so any growth there may be false.", "rev-vdW-DF2": 723.0, "r²SCAN+rVV10": 748.0, "optB88-vdW": 723.0, "RPBE": 448.0}, {"member": "O2", "note": "None up to 923 K in rev-vdW-DF2, r²SCAN+rVV10, optB88-vdW and RPBE. MoI3 leaves as fast as its vapour pressure in the model allows at 400 to 425 °C in rev-vdW-DF2; 425 to 525 °C in r²SCAN+rVV10; 425 to 450 °C in optB88-vdW. That rate is an upper bound, and the pressure can be several powers of ten off, so any etching, onset or end of growth there is unsure. In rev-vdW-DF2 MoI4's dose is over 10,000 times its vapour pressure at 50 to 75 °C, so it would probably just condense there. The model doesn't let it, so any growth there may be false. Near or below the simulated amounts of O*, DFT's layers rebuild the face or react, so their saturation is unsure, and a real face may go on reacting."}, {"member": "O2 and then CH3OH", "note": "None up to 923 K in rev-vdW-DF2, r²SCAN+rVV10, optB88-vdW and RPBE. MoI3 leaves as fast as its vapour pressure in the model allows at 400 to 425 °C in rev-vdW-DF2; 425 to 525 °C in r²SCAN+rVV10; 425 to 450 °C in optB88-vdW. That rate is an upper bound, and the pressure can be several powers of ten off, so any etching, onset or end of growth there is unsure. In rev-vdW-DF2 MoI4's dose is over 10,000 times its vapour pressure at 50 to 75 °C, so it would probably just condense there. The model doesn't let it, so any growth there may be false. Near or below the simulated amounts of O*, DFT's layers rebuild the face or react, so their saturation is unsure, and a real face may go on reacting."}, {"member": "O2 and then H2", "note": "With shared crowding, none. MoI3 leaves as fast as its vapour pressure in the model allows at 400 to 425 °C in rev-vdW-DF2; 425 to 525 °C in r²SCAN+rVV10; 425 to 450 °C in optB88-vdW. That rate is an upper bound, and the pressure can be several powers of ten off, so any etching, onset or end of growth there is unsure. In rev-vdW-DF2 MoI4's dose is over 10,000 times its vapour pressure at 50 to 75 °C, so it would probably just condense there. The model doesn't let it, so any growth there may be false. Near or below the simulated amounts of O*, DFT's layers rebuild the face or react, so their saturation is unsure, and a real face may go on reacting.", "rev-vdW-DF2": 723.0, "r²SCAN+rVV10": 748.0, "optB88-vdW": 773.0, "RPBE": 748.0}, {"member": "O2 and then NH3", "note": "None up to 923 K in rev-vdW-DF2, r²SCAN+rVV10, optB88-vdW and RPBE. MoI3 leaves as fast as its vapour pressure in the model allows at 400 to 425 °C in rev-vdW-DF2; 425 to 525 °C in r²SCAN+rVV10; 425 to 450 °C in optB88-vdW. That rate is an upper bound, and the pressure can be several powers of ten off, so any etching, onset or end of growth there is unsure. In rev-vdW-DF2 MoI4's dose is over 10,000 times its vapour pressure at 50 to 75 °C, so it would probably just condense there. The model doesn't let it, so any growth there may be false. Near or below the simulated amounts of O*, DFT's layers rebuild the face or react, so their saturation is unsure, and a real face may go on reacting."}, {"member": "Si2H6", "note": "With shared crowding, none. The cycles already deposit from 323 K in rev-vdW-DF2 (solid MoSi2), 373 K in r²SCAN+rVV10 (solid MoSi2), 323 K in optB88-vdW (solid MoSi2) and 323 K in RPBE (solid Mo5Si3), and only the favouring of that solid keeps this from counting. How much of it would form wasn't calculated. MoI3 leaves as fast as its vapour pressure in the model allows at 400 to 425 °C in rev-vdW-DF2; 425 to 525 °C in r²SCAN+rVV10; 425 to 450 °C in optB88-vdW. That rate is an upper bound, and the pressure can be several powers of ten off, so any etching, onset or end of growth there is unsure. In rev-vdW-DF2 MoI4's dose is over 10,000 times its vapour pressure at 50 to 75 °C, so it would probably just condense there. The model doesn't let it, so any growth there may be false.", "rev-vdW-DF2": 598.0, "r²SCAN+rVV10": 798.0, "optB88-vdW": 523.0, "RPBE": 448.0}, {"member": "SiH(CH3)3", "note": "None up to 923 K in rev-vdW-DF2, r²SCAN+rVV10 and optB88-vdW. With shared crowding, 523 K. MoI3 leaves as fast as its vapour pressure in the model allows at 400 to 425 °C in rev-vdW-DF2; 425 to 525 °C in r²SCAN+rVV10; 425 to 450 °C in optB88-vdW. That rate is an upper bound, and the pressure can be several powers of ten off, so any etching, onset or end of growth there is unsure. In rev-vdW-DF2 MoI4's dose is over 10,000 times its vapour pressure at 50 to 75 °C, so it would probably just condense there. The model doesn't let it, so any growth there may be false. Near or below the simulated amounts of C*, DFT's layers rebuild the face or react, so their saturation is unsure, and a real face may go on reacting.", "RPBE": 448.0}, {"member": "SiH4", "note": "With shared crowding, none. The cycles already deposit from 323 K in rev-vdW-DF2 (solid MoSi2), 323 K in r²SCAN+rVV10 (solid MoSi2), 323 K in optB88-vdW (solid MoSi2) and 323 K in RPBE (solid MoSi2), and only the favouring of that solid keeps this from counting. How much of it would form wasn't calculated. MoI3 leaves as fast as its vapour pressure in the model allows at 400 to 425 °C in rev-vdW-DF2; 425 to 525 °C in r²SCAN+rVV10; 425 to 450 °C in optB88-vdW. That rate is an upper bound, and the pressure can be several powers of ten off, so any etching, onset or end of growth there is unsure. In rev-vdW-DF2 MoI4's dose is over 10,000 times its vapour pressure at 50 to 75 °C, so it would probably just condense there. The model doesn't let it, so any growth there may be false.", "rev-vdW-DF2": 598.0, "r²SCAN+rVV10": 798.0, "optB88-vdW": 523.0, "RPBE": 448.0}, {"member": "Zn(C2H5)2", "note": "None up to 923 K in rev-vdW-DF2, r²SCAN+rVV10, optB88-vdW and RPBE. The cycles already deposit from 448 K in RPBE (solid C), and only the favouring of that solid keeps this from counting. How much of it would form wasn't calculated. MoI3 or Zn leaves as fast as its vapour pressure in the model allows at 400 to 425 °C in rev-vdW-DF2; 200 and 425 to 525 °C in r²SCAN+rVV10; 425 to 450 °C in optB88-vdW. That rate is an upper bound, and the pressure can be several powers of ten off, so any etching, onset or end of growth there is unsure. In rev-vdW-DF2 MoI4's dose is over 10,000 times its vapour pressure at 50 to 75 °C, so it would probably just condense there. The model doesn't let it, so any growth there may be false. At 175 °C in RPBE the cycles don't settle, but swing, and their mean is given. Such swings need the model's uniform layer, and may not be real."}, {"member": "chd", "note": "MoI3 leaves as fast as its vapour pressure in the model allows at 400 to 450 °C in rev-vdW-DF2; 425 to 525 °C in r²SCAN+rVV10; 425 to 450 °C in optB88-vdW. That rate is an upper bound, and the pressure can be several powers of ten off, so any etching, onset or end of growth there is unsure. In rev-vdW-DF2 MoI4's dose is over 10,000 times its vapour pressure at 50 to 75 °C, so it would probably just condense there. The model doesn't let it, so any growth there may be false.", "rev-vdW-DF2": 523.0, "r²SCAN+rVV10": 623.0, "optB88-vdW": 548.0, "RPBE": 448.0}], "agreement": {"margin": 25.0, "all methods but RPBE": {"on_each_member's_sign": {"agree": 14, "disagree": 0}, "on_each_pair's_order": {"agree": 37, "disagree": 7, "too_close_to_tell": 47}}, "all methods": {"on_each_member's_sign": {"agree": 15, "disagree": 0}, "on_each_pair's_order": {"agree": 17, "disagree": 7, "too_close_to_tell": 80}}, "optB88-vdW against rev-vdW-DF2": {"on_each_member's_sign": {"agree": 14, "disagree": 0}, "on_each_pair's_order": {"agree": 45, "disagree": 3, "too_close_to_tell": 43}, "mean_difference": 0.0, "mean_absolute_difference_as_percent_of_the_mean_size": 5.8, "mean_absolute_difference_in_changes_between_members_as_percent_of_their_mean_size": 40.3}, "r²SCAN+rVV10 against rev-vdW-DF2": {"on_each_member's_sign": {"agree": 13, "disagree": 0}, "on_each_pair's_order": {"agree": 42, "disagree": 4, "too_close_to_tell": 32}, "mean_difference": 94.2, "mean_absolute_difference_as_percent_of_the_mean_size": 15.8, "mean_absolute_difference_in_changes_between_members_as_percent_of_their_mean_size": 59.7}, "RPBE against rev-vdW-DF2": {"on_each_member's_sign": {"agree": 14, "disagree": 0}, "on_each_pair's_order": {"agree": 10, "disagree": 0, "too_close_to_tell": 81}, "mean_difference": -121.0, "mean_absolute_difference_as_percent_of_the_mean_size": 21.1, "mean_absolute_difference_in_changes_between_members_as_percent_of_their_mean_size": 98.6}}}, {"quantity": "the width of the film's window of self-limited growth up to 400 °C, in K (25 for each temperature in it)", "methods_and_checks": ["Our own mean-field simulations of thermal ALD on one face of the film, every 25 °C from 50 to 650 °C, with rate constants from plane-wave DFT: rev-vdW-DF2's structures and vibrations, and each functional's single points. The model has only the film's own surface and buries free carbon only where a quantity says so, so it can miss the decomposition that ends a real window. It assumes that by-products never return, so that an uphill cycle can run, that a dose of Si or B limits itself, and that just one layer of a compound film can react in a cycle, and mixes freely. It also assumes that H and a co-reactant's own species don't crowd the precursor's, though in DFT's layers they do. Many windows rest on that, so a note gives rev-vdW-DF2's value with shared crowding where it differs. Each cycle has its own list of steps, whose choice can change a carbon-bearing precursor's growth hundreds of times, and decide whether there is any. A full layer can jam, since a step's products need their whole size in it, which can give a false lack of growth. Growth can be very sensitive to those sizes: making one residue 7% smaller cut one cycle's a hundredfold, and giving fragments that differ only in H their own sizes, in place of one, moved some onsets by over 200 K, in several functionals alike. Growth counts as the film's where it's near its composition, the precursor doesn't go on depositing with its residues, and no one foreign solid stays favoured, with over one atom a nm² of its foreign elements on the face, through all the doses (in unlimited growth, the precursor's) of the last cycle, or of most of the last ones where they swing. One usually is after some dose, so a real film may be impure. Growth doesn't count as self-limited where a longer dose of the precursor, or of a co-reactant with Al or Zn, was found to raise the deposit steeply, to several layers. All four functionals put every checked deposition from a halide, a carbonyl or RuO4 too far uphill, by about half of its enthalpy's mean size, so a lack of growth, or etching, may be false even where they agree. This model missed our pass mark against published processes (70% of each outcome right, and temperatures within 50 K, better than guessing their median and 75% in order). So did an earlier version, whose cases guided its changes. It ran at its own doses, on flat faces, and is fitted to no case, but wasn't built blind to any. Growth counted, self-limited or not, at any temperature that the paper tried, unless one foreign solid stayed favoured. The figures are rev-vdW-DF2's. Its new cases are too few for a pass. Of 6 processes that grew the metal, it grew it in 3, but all of those are just old cases with one more dose. In 6 that grew an oxide or a nitride, it grew no metal, but nothing else either. For 7 precursors, its temperatures of decomposition were a mean 219 K from the published ones (42% of the absolute temperature; +162 K with its sign), or 120 K (23%; +40 K) if their carbon can become graphite, against 85 K for guessing their median. Many of the published ones are only upper bounds, and one is disputed. On the old cases, which are no test of the changes, it grew the metal in 19 of the 24 that did (RPBE in 4, and rev-vdW-DF2 in 2 if every adsorbate crowds every other), and wrongly in 3 of the 11 that didn't. It was off by 78 K (16%; +58 K) in 18 lowest reported temperatures of growth, against 47 K for guessing, and by 267 K (50%; +255 K) in 8 of decomposition, or 126 K (24%; +37 K) with graphite, against 86 K. Temperatures outside 50 to 650 °C count as those ends, and without graphite 9 of the 15 precursors didn't decompose below 650 °C. Most of the processes that grew the metal burn the ligands of Ru, Rh or Ir, and none confirms the model's growth from a chloride, or of a silicide or an aluminide. The model also missed our pass mark on published processes for Co, Cu, Ni, Pt, W and four nitrides, with no silicide or aluminide among them. They were listed beforehand, but the model was then changed after runs on closely related cycles, and a few weren't calculated. In rev-vdW-DF2 it grew the metal in 13 of 15 that did (7 if every adsorbate crowds every other, and 4 in RPBE), though two of those were only a Cu precursor's own decomposition. The count stayed at 13 until more of nitrogen's steps were added, which made it 14, but that came after these results had been seen, so the gain is no test. It grew the metal in just 2 of 12 more that had been set aside as poorer tests. It grew a conducting nitride in 2 of 10 that did, and only from 450 °C. Of 28 that gave an oxide, another nitride or nothing, it wrongly grew the conductor in 11 (4 with that crowding), and nothing in 14. With O₂ or O₃ as the only co-reactant, all 12 processes of Co, Cu, Ni and W really gave oxides, but it gave the metal in 7. It was off by a mean 122 K (23% of the absolute temperature; +89 K with its sign) in 11 lowest reported temperatures of growth, most of all on the nitrides, against 79 K for guessing their median. In 11 temperatures of decomposition, many only bounds and none on Cu or Ni, it was off by 264 K (51%; +264 K), or 135 K (26%; +84 K) with graphite, against 66 K. Those figures count as 650 °C the 2 that didn't grow below that, and the 7 that didn't decompose (1 with graphite)."], "members": [{"member": "(CH3)2NNH2", "note": "MoI3 leaves as fast as its vapour pressure in the model allows at 400 to 425 °C in rev-vdW-DF2; 425 to 525 °C in r²SCAN+rVV10; 425 to 450 °C in optB88-vdW. That rate is an upper bound, and the pressure can be several powers of ten off, so any etching, onset or end of growth there is unsure. In rev-vdW-DF2 MoI4's dose is over 10,000 times its vapour pressure at 50 to 75 °C, so it would probably just condense there. The model doesn't let it, so any growth there may be false.", "rev-vdW-DF2": 0.0, "r²SCAN+rVV10": 0.0, "optB88-vdW": 0.0, "RPBE": 0.0}, {"member": "(CH3)3CNH2", "note": "MoI3 leaves as fast as its vapour pressure in the model allows at 400 to 425 °C in rev-vdW-DF2; 425 to 550 °C in r²SCAN+rVV10; 425 to 450 °C in optB88-vdW. That rate is an upper bound, and the pressure can be several powers of ten off, so any etching, onset or end of growth there is unsure. In rev-vdW-DF2 MoI4's dose is over 10,000 times its vapour pressure at 50 to 75 °C, so it would probably just condense there. The model doesn't let it, so any growth there may be false.", "rev-vdW-DF2": 0.0, "r²SCAN+rVV10": 0.0, "optB88-vdW": 0.0, "RPBE": 0.0}, {"member": "Al(CH3)3", "note": "MoI3 leaves as fast as its vapour pressure in the model allows at 400 to 425 °C in rev-vdW-DF2; 425 to 525 °C in r²SCAN+rVV10; 425 to 450 °C in optB88-vdW. That rate is an upper bound, and the pressure can be several powers of ten off, so any etching, onset or end of growth there is unsure. In rev-vdW-DF2 MoI4's dose is over 10,000 times its vapour pressure at 50 to 75 °C, so it would probably just condense there. The model doesn't let it, so any growth there may be false.", "rev-vdW-DF2": 0.0, "r²SCAN+rVV10": 0.0, "optB88-vdW": 0.0, "RPBE": 0.0}, {"member": "AlH3(N(CH3)3)", "note": "No calculated solid limits how fast AlHI2 can leave, so that volatility is assumed. That rate is an upper bound, and the pressure can be several powers of ten off, so any etching, onset or end of growth there is unsure. In rev-vdW-DF2 MoI4's dose is over 10,000 times its vapour pressure at 50 to 75 °C, so it would probably just condense there. The model doesn't let it, so any growth there may be false. At 75 °C in r²SCAN+rVV10 the cycles don't settle, but swing, and their mean is given. Such swings need the model's uniform layer, and may not be real.", "rev-vdW-DF2": 0.0, "r²SCAN+rVV10": 0.0, "optB88-vdW": 0.0, "RPBE": 0.0}, {"member": "B2H6", "note": "MoI3 leaves as fast as its vapour pressure in the model allows at 400 to 425 °C in rev-vdW-DF2; 425 to 525 °C in r²SCAN+rVV10; 425 to 450 °C in optB88-vdW. That rate is an upper bound, and the pressure can be several powers of ten off, so any etching, onset or end of growth there is unsure. In rev-vdW-DF2 MoI4's dose is over 10,000 times its vapour pressure at 50 to 75 °C, so it would probably just condense there. The model doesn't let it, so any growth there may be false.", "rev-vdW-DF2": 0.0, "r²SCAN+rVV10": 0.0, "optB88-vdW": 0.0, "RPBE": 0.0}, {"member": "CH3CH(CH3)OH", "note": "MoI3 leaves as fast as its vapour pressure in the model allows at 400 to 425 °C in rev-vdW-DF2; 425 to 525 °C in r²SCAN+rVV10; 425 to 450 °C in optB88-vdW. That rate is an upper bound, and the pressure can be several powers of ten off, so any etching, onset or end of growth there is unsure. In rev-vdW-DF2 MoI4's dose is over 10,000 times its vapour pressure at 50 to 75 °C, so it would probably just condense there. The model doesn't let it, so any growth there may be false.", "rev-vdW-DF2": 0.0, "r²SCAN+rVV10": 0.0, "optB88-vdW": 0.0, "RPBE": 0.0}, {"member": "CH3CH2I and then H2", "note": "MoI3 leaves as fast as its vapour pressure in the model allows at 400 to 450 °C in rev-vdW-DF2; 425 to 525 °C in r²SCAN+rVV10; 425 to 475 °C in optB88-vdW. That rate is an upper bound, and the pressure can be several powers of ten off, so any etching, onset or end of growth there is unsure. In rev-vdW-DF2 MoI4's dose is over 10,000 times its vapour pressure at 50 to 75 °C, so it would probably just condense there. The model doesn't let it, so any growth there may be false.", "rev-vdW-DF2": 0.0, "r²SCAN+rVV10": 0.0, "optB88-vdW": 0.0, "RPBE": 0.0}, {"member": "CH3CH2OH", "note": "MoI3 leaves as fast as its vapour pressure in the model allows at 400 to 425 °C in rev-vdW-DF2; 425 to 525 °C in r²SCAN+rVV10; 425 to 450 °C in optB88-vdW. That rate is an upper bound, and the pressure can be several powers of ten off, so any etching, onset or end of growth there is unsure. In rev-vdW-DF2 MoI4's dose is over 10,000 times its vapour pressure at 50 to 75 °C, so it would probably just condense there. The model doesn't let it, so any growth there may be false. Whether the film grows up to 400 °C in rev-vdW-DF2 is reversed if a metal atom can join or leave the film with one halogen, as at a kink.", "rev-vdW-DF2": 0.0, "r²SCAN+rVV10": 0.0, "optB88-vdW": 0.0, "RPBE": 0.0}, {"member": "CH3OH", "note": "MoI3 leaves as fast as its vapour pressure in the model allows at 400 to 425 °C in rev-vdW-DF2; 425 to 525 °C in r²SCAN+rVV10; 425 to 450 °C in optB88-vdW. That rate is an upper bound, and the pressure can be several powers of ten off, so any etching, onset or end of growth there is unsure. In rev-vdW-DF2 MoI4's dose is over 10,000 times its vapour pressure at 50 to 75 °C, so it would probably just condense there. The model doesn't let it, so any growth there may be false. ", "rev-vdW-DF2": 0.0, "r²SCAN+rVV10": 0.0, "optB88-vdW": 0.0, "RPBE": 0.0}, {"member": "H2", "note": "MoI3 leaves as fast as its vapour pressure in the model allows at 400 to 425 °C in rev-vdW-DF2; 425 to 525 °C in r²SCAN+rVV10; 425 to 450 °C in optB88-vdW. That rate is an upper bound, and the pressure can be several powers of ten off, so any etching, onset or end of growth there is unsure. In rev-vdW-DF2 MoI4's dose is over 10,000 times its vapour pressure at 50 to 75 °C, so it would probably just condense there. The model doesn't let it, so any growth there may be false.", "rev-vdW-DF2": 0.0, "r²SCAN+rVV10": 0.0, "optB88-vdW": 0.0, "RPBE": 0.0}, {"member": "H2O", "note": "MoI3 leaves as fast as its vapour pressure in the model allows at 400 to 425 °C in rev-vdW-DF2; 425 to 525 °C in r²SCAN+rVV10; 425 to 450 °C in optB88-vdW. That rate is an upper bound, and the pressure can be several powers of ten off, so any etching, onset or end of growth there is unsure. In rev-vdW-DF2 MoI4's dose is over 10,000 times its vapour pressure at 50 to 75 °C, so it would probably just condense there. The model doesn't let it, so any growth there may be false. Near or below the simulated amounts of O*, DFT's layers rebuild the face or react, so their saturation is unsure, and a real face may go on reacting.", "rev-vdW-DF2": 0.0, "r²SCAN+rVV10": 0.0, "optB88-vdW": 0.0, "RPBE": 0.0}, {"member": "HCHO", "note": "MoI3 leaves as fast as its vapour pressure in the model allows at 400 to 425 °C in rev-vdW-DF2; 425 to 525 °C in r²SCAN+rVV10; 425 to 450 °C in optB88-vdW. That rate is an upper bound, and the pressure can be several powers of ten off, so any etching, onset or end of growth there is unsure. In rev-vdW-DF2 MoI4's dose is over 10,000 times its vapour pressure at 50 to 75 °C, so it would probably just condense there. The model doesn't let it, so any growth there may be false. Near or below the simulated amounts of O*, DFT's layers rebuild the face or react, so their saturation is unsure, and a real face may go on reacting.", "rev-vdW-DF2": 0.0, "r²SCAN+rVV10": 0.0, "optB88-vdW": 0.0, "RPBE": 0.0}, {"member": "HCOOH", "note": "MoI3 leaves as fast as its vapour pressure in the model allows at 400 to 425 °C in rev-vdW-DF2; 425 to 525 °C in r²SCAN+rVV10; 425 to 450 °C in optB88-vdW. That rate is an upper bound, and the pressure can be several powers of ten off, so any etching, onset or end of growth there is unsure. In rev-vdW-DF2 MoI4's dose is over 10,000 times its vapour pressure at 50 to 75 °C, so it would probably just condense there. The model doesn't let it, so any growth there may be false. Near or below the simulated amounts of O*, DFT's layers rebuild the face or react, so their saturation is unsure, and a real face may go on reacting.", "rev-vdW-DF2": 0.0, "r²SCAN+rVV10": 0.0, "optB88-vdW": 0.0, "RPBE": 0.0}, {"member": "HI and then H2", "note": "MoI3 leaves as fast as its vapour pressure in the model allows at 400 to 425 °C in rev-vdW-DF2; 425 to 525 °C in r²SCAN+rVV10; 425 to 450 °C in optB88-vdW. That rate is an upper bound, and the pressure can be several powers of ten off, so any etching, onset or end of growth there is unsure. In rev-vdW-DF2 MoI4's dose is over 10,000 times its vapour pressure at 50 to 75 °C, so it would probably just condense there. The model doesn't let it, so any growth there may be false.", "rev-vdW-DF2": 0.0, "r²SCAN+rVV10": 0.0, "optB88-vdW": 0.0, "RPBE": 0.0}, {"member": "N2H4", "note": "MoI3 leaves as fast as its vapour pressure in the model allows at 400 to 425 °C in rev-vdW-DF2; 425 to 525 °C in r²SCAN+rVV10; 425 to 450 °C in optB88-vdW. That rate is an upper bound, and the pressure can be several powers of ten off, so any etching, onset or end of growth there is unsure. In rev-vdW-DF2 MoI4's dose is over 10,000 times its vapour pressure at 50 to 75 °C, so it would probably just condense there. The model doesn't let it, so any growth there may be false. Near or below the simulated amounts of NH* and N*, DFT's layers rebuild the face or react, so their saturation is unsure, and a real face may go on reacting.", "rev-vdW-DF2": 0.0, "r²SCAN+rVV10": 0.0, "optB88-vdW": 0.0, "RPBE": 0.0}, {"member": "NH3", "note": "MoI3 leaves as fast as its vapour pressure in the model allows at 400 to 425 °C in rev-vdW-DF2; 425 to 525 °C in r²SCAN+rVV10; 425 to 450 °C in optB88-vdW. That rate is an upper bound, and the pressure can be several powers of ten off, so any etching, onset or end of growth there is unsure. In rev-vdW-DF2 MoI4's dose is over 10,000 times its vapour pressure at 50 to 75 °C, so it would probably just condense there. The model doesn't let it, so any growth there may be false.", "rev-vdW-DF2": 0.0, "r²SCAN+rVV10": 0.0, "optB88-vdW": 0.0, "RPBE": 0.0}, {"member": "NH3 and then H2", "note": "MoI3 leaves as fast as its vapour pressure in the model allows at 400 to 425 °C in rev-vdW-DF2; 425 to 525 °C in r²SCAN+rVV10; 425 to 450 °C in optB88-vdW. That rate is an upper bound, and the pressure can be several powers of ten off, so any etching, onset or end of growth there is unsure. In rev-vdW-DF2 MoI4's dose is over 10,000 times its vapour pressure at 50 to 75 °C, so it would probably just condense there. The model doesn't let it, so any growth there may be false.", "rev-vdW-DF2": 0.0, "r²SCAN+rVV10": 0.0, "optB88-vdW": 0.0, "RPBE": 0.0}, {"member": "O2", "note": "MoI3 leaves as fast as its vapour pressure in the model allows at 400 to 425 °C in rev-vdW-DF2; 425 to 525 °C in r²SCAN+rVV10; 425 to 450 °C in optB88-vdW. That rate is an upper bound, and the pressure can be several powers of ten off, so any etching, onset or end of growth there is unsure. In rev-vdW-DF2 MoI4's dose is over 10,000 times its vapour pressure at 50 to 75 °C, so it would probably just condense there. The model doesn't let it, so any growth there may be false. Near or below the simulated amounts of O*, DFT's layers rebuild the face or react, so their saturation is unsure, and a real face may go on reacting.", "rev-vdW-DF2": 0.0, "r²SCAN+rVV10": 0.0, "optB88-vdW": 0.0, "RPBE": 0.0}, {"member": "O2 and then CH3OH", "note": "MoI3 leaves as fast as its vapour pressure in the model allows at 400 to 425 °C in rev-vdW-DF2; 425 to 525 °C in r²SCAN+rVV10; 425 to 450 °C in optB88-vdW. That rate is an upper bound, and the pressure can be several powers of ten off, so any etching, onset or end of growth there is unsure. In rev-vdW-DF2 MoI4's dose is over 10,000 times its vapour pressure at 50 to 75 °C, so it would probably just condense there. The model doesn't let it, so any growth there may be false. Near or below the simulated amounts of O*, DFT's layers rebuild the face or react, so their saturation is unsure, and a real face may go on reacting.", "rev-vdW-DF2": 0.0, "r²SCAN+rVV10": 0.0, "optB88-vdW": 0.0, "RPBE": 0.0}, {"member": "O2 and then H2", "note": "MoI3 leaves as fast as its vapour pressure in the model allows at 400 to 425 °C in rev-vdW-DF2; 425 to 525 °C in r²SCAN+rVV10; 425 to 450 °C in optB88-vdW. That rate is an upper bound, and the pressure can be several powers of ten off, so any etching, onset or end of growth there is unsure. In rev-vdW-DF2 MoI4's dose is over 10,000 times its vapour pressure at 50 to 75 °C, so it would probably just condense there. The model doesn't let it, so any growth there may be false. Near or below the simulated amounts of O*, DFT's layers rebuild the face or react, so their saturation is unsure, and a real face may go on reacting.", "rev-vdW-DF2": 0.0, "r²SCAN+rVV10": 0.0, "optB88-vdW": 0.0, "RPBE": 0.0}, {"member": "O2 and then NH3", "note": "MoI3 leaves as fast as its vapour pressure in the model allows at 400 to 425 °C in rev-vdW-DF2; 425 to 525 °C in r²SCAN+rVV10; 425 to 450 °C in optB88-vdW. That rate is an upper bound, and the pressure can be several powers of ten off, so any etching, onset or end of growth there is unsure. In rev-vdW-DF2 MoI4's dose is over 10,000 times its vapour pressure at 50 to 75 °C, so it would probably just condense there. The model doesn't let it, so any growth there may be false. Near or below the simulated amounts of O*, DFT's layers rebuild the face or react, so their saturation is unsure, and a real face may go on reacting.", "rev-vdW-DF2": 0.0, "r²SCAN+rVV10": 0.0, "optB88-vdW": 0.0, "RPBE": 0.0}, {"member": "Si2H6", "note": "MoI3 leaves as fast as its vapour pressure in the model allows at 400 to 425 °C in rev-vdW-DF2; 425 to 525 °C in r²SCAN+rVV10; 425 to 450 °C in optB88-vdW. That rate is an upper bound, and the pressure can be several powers of ten off, so any etching, onset or end of growth there is unsure. In rev-vdW-DF2 MoI4's dose is over 10,000 times its vapour pressure at 50 to 75 °C, so it would probably just condense there. The model doesn't let it, so any growth there may be false.", "rev-vdW-DF2": 0.0, "r²SCAN+rVV10": 0.0}, {"member": "SiH(CH3)3", "note": "MoI3 leaves as fast as its vapour pressure in the model allows at 400 to 425 °C in rev-vdW-DF2; 425 to 525 °C in r²SCAN+rVV10; 425 to 450 °C in optB88-vdW. That rate is an upper bound, and the pressure can be several powers of ten off, so any etching, onset or end of growth there is unsure. In rev-vdW-DF2 MoI4's dose is over 10,000 times its vapour pressure at 50 to 75 °C, so it would probably just condense there. The model doesn't let it, so any growth there may be false. Near or below the simulated amounts of C*, DFT's layers rebuild the face or react, so their saturation is unsure, and a real face may go on reacting.", "rev-vdW-DF2": 0.0, "r²SCAN+rVV10": 0.0, "optB88-vdW": 0.0, "RPBE": 0.0}, {"member": "SiH4", "note": "MoI3 leaves as fast as its vapour pressure in the model allows at 400 to 425 °C in rev-vdW-DF2; 425 to 525 °C in r²SCAN+rVV10; 425 to 450 °C in optB88-vdW. That rate is an upper bound, and the pressure can be several powers of ten off, so any etching, onset or end of growth there is unsure. In rev-vdW-DF2 MoI4's dose is over 10,000 times its vapour pressure at 50 to 75 °C, so it would probably just condense there. The model doesn't let it, so any growth there may be false.", "rev-vdW-DF2": 0.0, "r²SCAN+rVV10": 0.0}, {"member": "Zn(C2H5)2", "note": "MoI3 or Zn leaves as fast as its vapour pressure in the model allows at 400 to 425 °C in rev-vdW-DF2; 200 and 425 to 525 °C in r²SCAN+rVV10; 425 to 450 °C in optB88-vdW. That rate is an upper bound, and the pressure can be several powers of ten off, so any etching, onset or end of growth there is unsure. In rev-vdW-DF2 MoI4's dose is over 10,000 times its vapour pressure at 50 to 75 °C, so it would probably just condense there. The model doesn't let it, so any growth there may be false. At 175 °C in RPBE the cycles don't settle, but swing, and their mean is given. Such swings need the model's uniform layer, and may not be real.", "rev-vdW-DF2": 0.0, "r²SCAN+rVV10": 0.0, "optB88-vdW": 0.0, "RPBE": 0.0}, {"member": "chd", "note": "MoI3 leaves as fast as its vapour pressure in the model allows at 400 to 450 °C in rev-vdW-DF2; 425 to 525 °C in r²SCAN+rVV10; 425 to 450 °C in optB88-vdW. That rate is an upper bound, and the pressure can be several powers of ten off, so any etching, onset or end of growth there is unsure. In rev-vdW-DF2 MoI4's dose is over 10,000 times its vapour pressure at 50 to 75 °C, so it would probably just condense there. The model doesn't let it, so any growth there may be false.", "rev-vdW-DF2": 0.0, "r²SCAN+rVV10": 0.0, "optB88-vdW": 0.0, "RPBE": 0.0}]}]}